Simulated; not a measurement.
{"formula": "Rb2TcH9", "space_group": "P-62m", "property": "elastic stiffness", "method": {"name": "r²SCAN, from the stresses under strains of about 1% with the atoms relaxed, at 0 K", "program": "dft", "known_error": "In our tests of r²SCAN on semiconductors and insulators without moments, the bulk modulus was typically 6% from the measured one (167 crystals), and the shear modulus 4%, mostly too high (57)."}, "notes": ["The constants are the independent ones, in Voigt's notation, with x along a and y in the plane of a and b.", "The first three moduli are a polycrystal's, as Hill's means of Reuss's and Voigt's bounds, and they give the sound speeds and the Debye temperature. The hydrostatic bulk modulus is a single crystal's, in the limit of zero pressure. The minimum conductivity is Cahill's estimate of what vibrations alone would carry in the same solid fully disordered, at high temperature, and isn't the crystal's.", "An elastically stable crystal can still have unstable vibrations.", "The remaining notes are on the crystal's structure and ground state.", "The gap in r²SCAN is typically 20 to 30% too narrow, by our tests."], "values": {"bulk_modulus_GPa": 17.0, "shear_modulus_GPa": 7.2, "young_modulus_GPa": 18.9, "poisson_ratio": 0.31, "elastically_stable": true, "elastic_constants_GPa": {"C11": 26.9, "C12": 14.1, "C13": 11.7, "C33": 24.7, "C44": 8.0}, "density_g_per_cm3": 2.81, "hydrostatic_bulk_modulus_GPa": 16.9, "bulk_modulus_bounds_GPa": [16.9, 17.1], "shear_modulus_bounds_GPa": [7.2, 7.2], "universal_anisotropy_index": 0.05, "bulk_over_shear_modulus": 2.36, "young_moduli_along_x_y_z_GPa": [17.9, 17.9, 18.0], "linear_compressibilities_along_x_y_z_per_TPa": [17.6, 17.6, 23.8], "longitudinal_sound_speed_km_per_s": 3.07, "transverse_sound_speed_km_per_s": 1.6, "mean_sound_speed_km_per_s": 1.79, "debye_temperature_K": 223, "minimum_lattice_thermal_conductivity_W_per_m_K": 0.61}, "structure": {"cell": {"a": 9.925, "c": 5.768}, "sites": [["Rb", "3f", 0.4097, 0, 0], ["Rb", "3g", 0.7382, 0, 0.5], ["Tc", "1a", 0, 0, 0], ["Tc", "2d", "1/3", "2/3", 0.5], ["H", "3f", 0.8333, 0, 0], ["H", "6i", 0.1208, 0, 0.2034], ["H", "6k", 0.1513, 0.5215, 0.5], ["H", "12l", 0.2307, 0.6932, 0.2907]], "relaxed_in": "r²SCAN", "starting_structure": "a guess, made by putting other elements into another crystal's structure, and relaxing or resizing it with learned potentials"}, "ground_state": {"method": "r²SCAN", "program": "dft", "energy_above_hull_meV_per_atom": 0, "magnetic_order": "none"}, "run_times": {"this_property": ["r²SCAN relaxation in a fixed cell for the elastic constants, 5 runs (36 atoms, 45 k-points): from 15 s to 30 s (both of those: 5 steps) on 16 vCPUs, summing to 1.7 min."]}}